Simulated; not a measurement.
{"formula": "Ru3AlGe2", "space_group": "Cmmm", "property": "orbital make-up of the electronic states", "method": {"name": "r²SCAN, with Löwdin's projections of the states", "program": "our DFT code", "known_error": "In our tests on 61 crystals, our DFT code and VASP agreed within 0.05 eV on a centre and 1 point on a share nine times in ten, but another choice of orbitals often changes a share by 10 to 60% of itself, and typically moves a centre by 0.1 eV, or by 0.3 for an early metal's d and 0.7 for a metal's p."}, "notes": ["Our DFT code projects the states on free atoms' orbitals, made orthogonal by Löwdin's method, and our own script averages over energy, so counts and shares are approximate.", "A shell's centre is the mean energy of the middle 80% of its filled states, over all its element's atoms, and its marks are the means around their 10% and 90% points. Its count includes its share of the bonds, so a formally empty shell has one too.", "Energies are from the Fermi level, and states are counted down to −12 eV, or −17 for Al 3p, Ge 4s and Ge 4p. A shell may have gaps between its marks, so its centre is a mean and needn't be a level. Weight in a distant band can pull a mark far out, and the centre too.", "Densities of states are of both spins, and are converged to about 5%, except beside narrow peaks and in dips. Those at the Fermi level are averaged over about 0.1 eV, so beside a steep edge they take in its tail.", "The rest of the states lies in shells that aren't named, such as most elements' outer s, or in no orbital, as between the atoms. Most metals' empty p shells aren't projected on, so their neighbours' counts and shares take in part of that weight."], "caution": "The crystal's structure or ground state is in some doubt; see the notes after the results.", "structure": {"cell": {"a": 4.212, "b": 12.751, "c": 2.995}, "sites": [["Ru", "2a", 0, 0, 0], ["Ru", "4i", 0, 0.3301, 0], ["Al", "2c", 0.5, 0, 0.5], ["Ge", "4j", 0, 0.1619, 0.5]], "relaxed_in": "r²SCAN", "starting_structure": "a guess, made by putting other elements into another crystal's structure, and relaxing or resizing it with learned potentials"}, "values": {"filled_shells": {"Ru 4d": {"electrons_per_atom": 7.6, "centre_eV": -2.52, "lower_mark_eV": -5.7, "upper_mark_eV": -0.7}, "Al 3p": {"electrons_per_atom": 1.9, "centre_eV": -4.37, "lower_mark_eV": -9.3, "upper_mark_eV": -1.3}, "Ge 4s": {"electrons_per_atom": 1.2, "centre_eV": -9.92, "lower_mark_eV": -11.7, "upper_mark_eV": -5.2}, "Ge 4p": {"electrons_per_atom": 2.5, "centre_eV": -4.68, "lower_mark_eV": -8.0, "upper_mark_eV": -1.6}}, "states_at_the_fermi_level_per_eV_per_atom": 0.26, "mean_states_per_eV_per_atom_in_ranges_from_the_fermi_level": {"−1.5 to 0 eV": 0.92, "−0.3 to 0 eV": 0.44, "0 to 0.3 eV": 0.21, "0 to 1.5 eV": 0.24}, "shares_at_the_fermi_level_percent": {"Ru 4d": 64, "Ge 4p": 12, "Ge 4s": 8, "Al 3p": 6, "the rest": 9}, "states_at_the_fermi_level_per_eV_per_atom_of_its_element": {"Ru 4d": 0.34, "Al 3p": 0.092, "Ge 4s": 0.062, "Ge 4p": 0.097}}, "ground_state": {"method": "r²SCAN", "program": "our DFT code", "energy_above_hull_meV_per_atom": 9, "magnetic_order": "none"}, "notes_on_the_results": {"notes": ["Within 1.5 eV of the Fermi level the density of states, per eV and atom and averaged over about 0.1 eV, is highest (1.37) at −1.20 eV. It stays above half of that from −2.73 to −0.33 eV, which reaches beyond those 1.5 eV. Within 1.5 eV of the Fermi level it is lowest (0.12) at +0.85 eV.", "The remaining notes are on the crystal's structure and ground state.", "Learned potentials relaxed some other structures of this formula and put them higher, and DFT didn't calculate them, so one may still be lower."]}, "run_times": {"this_property": ["Our DFT code, r²SCAN single point with density of states (6 atoms, 972 k-points, 6,358-point k-mesh for the density of states): 13 s on 16 vCPUs (AMD EPYC)."]}}